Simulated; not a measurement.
{"material": "P6₃mc AlN(0001)A on P-3m1 SnS₂(0001)", "family": "junctions of semiconductors and insulators", "design": {"substrate": "SnS2", "film": "AlN", "fit": 1}, "method": "One abrupt interface between two stoichiometric slabs in vacuum, at 0 K, with the film strained to the substrate. Indices are on the axes of each space group's standard setting. Each crystal was relaxed beforehand in r²SCAN+rVV10 in VASP. The learned potential PET-MAD ranked its faces and endings, and with D3 chose the arrangement, and but for magnetic metals and some other magnets set the film's thinning and inner displacements and each slab's far face, which DFT holds as they are. r²SCAN+rVV10 in our DFT code (PAW, 480 eV, dipole correction) relaxed up to 6 Å on each side of the interface, and the same atoms of each slab alone, for up to three pairs of endings. The values are those of the pair with the highest work of separation less the cost of its two cuts, which is the potential's less what the bare slabs gain in DFT. Band edges are those of the unstrained bulk crystals in HSE06, plus any spin–orbit shift from r²SCAN in VASP, lined up by the atoms' potentials in each slab's middle, and followed to the interface along any field there.", "check_against_measurements": {"summary": "The valence offsets were compared with published measurements on 103 pairs, whatever face was measured, and the conduction offsets on 40, many of them derived from measured gaps. They were 0.91 and 0.93 eV off (root mean square). Half of the valence offsets were within 0.38 eV, but 19 missed by over 1 eV, and the worst by 3.9 eV. Sorted afterwards, those with a face that is said to be made neutral by a partly filled plane, or with a warning of a field, did no better than predicting no change, and those with a gap of over 6 eV were about 1.2 eV off. The work and the dipole are unchecked. About a fifth of the library was added after this comparison: most of its magnets, ordered alloys and semimetals, every crystal of over 24 atoms, and those with Pr, Nd or a noble gas.", "properties": {"valence offset": {"bar": "missed, with a mean error in a change of 0.92 eV, against a bar of 0.35 and 1.76 for predicting no change", "least_change_taken_as_resolved": "0.95 eV"}, "conduction offset": {"bar": "missed, with a mean error in a change of 0.70 eV, against a bar of 0.35 and 1.42 for predicting no change", "least_change_taken_as_resolved": "0.95 eV"}}}, "warnings": ["Nothing tests how far the two crystals would react in time, or whether this interface could be grown. Other faces, endings or oxygen contents can give very different values."], "caution": "Some of these results are doubtful; see the notes after them.", "substrate": {"formula": "SnS2", "space_group": "P-3m1", "lattice_lengths_A": [3.664, 3.664, 5.928], "face": "(0001)", "cells_in_the_ending": 1, "outer_planes_before_relaxing": "S, Sn at 1.5 Å, S at 2.9 Å", "on_the_relaxed_bare_face": "each element's outermost atom lies at a depth of 0.0 Å for S and 1.5 Å for Sn", "hse06_gap_eV": 2.28, "r2scan_rvv10_gap_without_spin_orbit_coupling_eV": 1.69, "spin_orbit_coupling_included": true, "bare_ionisation_energy_eV": 7.31, "bare_electron_affinity_eV": 5.03}, "film": {"formula": "AlN", "space_group": "P6_3mc", "lattice_lengths_A": [3.102, 3.102, 4.972], "face": "(0001)A", "cells_in_the_ending": 4, "outer_planes_before_relaxing": "N, Al₄ at 1.9 Å, N₄ at 2.5 Å", "on_the_relaxed_bare_face": "each element's outermost atom lies at a depth of 0.0 Å for N and 1.1 Å for Al", "note": "The lattice lengths are the unstrained crystal's, and the bare levels the strained film's.", "hse06_gap_eV": 5.64, "r2scan_rvv10_gap_without_spin_orbit_coupling_eV": 4.88, "spin_orbit_coupling_included": false, "bare_ionisation_energy_eV": 8.1, "bare_electron_affinity_eV": 2.46}, "fit": "4 cells of AlN(0001)A on 3 of SnS₂(0001), with [2-1-10] along [1-100], in 34.9 Å² and 108 atoms; the film is strained by +2.3% and +2.3% in the plane and −1.4% along its normal", "values": {"valence_offset_eV": -1.56, "conduction_offset_eV": 1.8, "work_of_separation_J_per_m2": 1.36, "shortest_distance_across_A": 1.66, "interface_dipole_eV": -0.77, "alignment": "straddling (type I), with the lower conduction edge in SnS₂ and the higher valence edge in SnS₂"}, "standard_errors": {"valence_offset_eV": 0.1, "conduction_offset_eV": 0.1, "interface_dipole_eV": 0.1}, "definitions": {"valence_offset_eV": "The film's valence edge less the substrate's.", "conduction_offset_eV": "The film's conduction edge less the substrate's.", "work_of_separation_J_per_m2": "The energy to part the interface into two relaxed slabs, with the film still strained.", "shortest_distance_across_A": "The shortest distance between an atom of the substrate and one of the film.", "interface_dipole_eV": "How far joining raises the film's levels against the substrate's, from where a common vacuum level puts them.", "standard_errors": "Rough allowances for tied endings, a field in a slab, charge in r²SCAN's bands or a semimetal's gap on the k-mesh. They aren't statistical, and leave out the method's own error."}, "search": ["the learned potential PET-MAD, with D3's dispersion, relaxed 32 placings of 2 pairs of endings, and has a work of separation of 1.72 J/m² for this one", "SnS₂ ends, before relaxing and in one cell of its face, in S, Sn at 1.5 Å, S at 2.9 Å", "AlN(0001)A is made neutral by a partly filled outer plane, and ends, before relaxing and in 4 cells of its face, in N, Al₄ at 1.9 Å, N₄ at 2.5 Å"], "other_endings": ["in the same DFT with AlN ending in Al₃, N₄ at 0.6 Å, Al₄ at 2.5 Å, which ranks 0.48 J/m² behind: valence offset +0.51 eV, conduction offset +3.88 eV, dipole −0.51 eV and work of separation 0.59 J/m², with a bare ionisation energy of 6.28 eV for AlN and Al–S nearest across (its joined cell's furthest atom, of S, moved 0.20 Å; less sure, for a field in a slab, next to no gap in the joined cell and states deep in a bare slab's gap)"], "bonding": "shortest distance across 1.66 Å (N–S, the film's atom first); contacts within 1.17 times their covalent radii and 0.7 Å of both atoms' shortest: N–S 2.9 per nm² at 1.66 Å, N–Sn 2.9 per nm² at 2.07 Å, Al–S 5.7 per nm² at 2.31–2.35 Å", "structure": {"cell_A": [[0.0, 6.346, 0.0], [-5.496, -3.173, 0.0], [0.0, 0.0, 56.0]], "symbols": "S Sn S S Sn S S Sn S S Sn S S Sn S S Sn S S Sn S S Sn S S Sn S S Sn S S Sn S S Sn S N N N Al Al Al Al N N N N Al Al Al Al N N N N Al Al Al Al N N N N Al Al Al Al N N N N Al Al Al Al N N N N Al Al Al Al N N N N Al Al Al Al N N N N Al Al Al Al N N N N Al Al Al Al N", "substrate_atoms": 36, "positions_from_the_learned_potential_A": [[-1.83, 1.06, 6.55], [-3.66, 0.0, 8.01], [-3.66, 2.12, 9.47], [-1.83, 1.06, 12.47], [-3.66, 0.0, 13.94], [-3.66, 2.12, 15.4], [-1.83, 1.06, 18.4], [-3.66, 0.0, 19.86], [-3.66, 2.12, 21.33], [-1.84, 1.2, 24.25], [-3.66, 0.02, 25.51], [-3.93, 1.93, 27.17], [-3.66, -2.11, 6.55], [-5.49, -3.17, 8.01], [-0.0, 2.12, 9.47], [-3.66, -2.12, 12.47], [0.0, 0.0, 13.94], [0.0, 2.12, 15.4], [-3.66, -2.12, 18.4], [0.0, 0.0, 19.86], [0.0, 2.12, 21.33], [-3.6, 4.17, 24.19], [-0.04, 6.3, 25.52], [-5.01, -1.34, 27.28], [-5.49, 1.06, 6.55], [-1.83, 3.18, 8.01], [-1.83, -1.05, 9.47], [0.0, 4.23, 12.47], [-1.83, 3.17, 13.94], [-1.83, 5.29, 15.4], [0.0, 4.23, 18.4], [-1.83, 3.17, 19.86], [-1.83, 5.29, 21.33], [-0.14, 4.13, 24.24], [-1.93, 3.22, 25.88], [-1.84, -0.78, 27.2], [-3.21, -0.2, 49.45], [-0.5, 1.37, 49.45], [-0.5, 4.58, 49.45], [-4.29, 1.15, 48.96], [-4.29, -1.55, 48.96], [-1.41, -0.2, 49.04], [-1.13, 2.98, 48.96], [-4.14, 1.42, 47.11], [-4.14, -1.81, 47.11], [-1.4, -0.19, 47.08], [-1.44, 2.98, 47.11], [-3.24, 2.98, 46.54], [-3.2, -0.19, 46.57], [-0.51, 1.36, 46.57], [-0.51, 4.59, 46.57], [-3.24, 2.98, 44.67], [-3.24, -0.19, 44.67], [-0.49, 1.39, 44.67], [-0.49, 4.57, 44.67], [-4.15, 1.39, 44.12], [-4.15, -1.78, 44.12], [-1.4, -0.19, 44.12], [-1.4, 2.98, 44.12], [-4.15, 1.39, 42.22], [-4.15, -1.78, 42.22], [-1.4, -0.19, 42.22], [-1.4, 2.98, 42.22], [-3.24, 2.98, 41.67], [-3.24, -0.19, 41.67], [-0.49, 1.39, 41.67], [-0.49, 4.57, 41.67], [-3.24, 2.98, 39.77], [-3.24, -0.19, 39.77], [-0.49, 1.39, 39.77], [-0.49, 4.57, 39.77], [-4.15, 1.39, 39.22], [-4.15, -1.78, 39.22], [-1.4, -0.19, 39.22], [-1.4, 2.98, 39.22], [-4.15, 1.39, 37.32], [-4.15, -1.78, 37.32], [-1.4, -0.19, 37.32], [-1.4, 2.98, 37.32], [-3.24, 2.98, 36.77], [-3.24, -0.19, 36.77], [-0.49, 1.39, 36.77], [-0.49, 4.57, 36.77], [-3.24, 2.98, 34.87], [-3.24, -0.19, 34.87], [-0.49, 1.39, 34.87], [-0.49, 4.57, 34.87], [-4.15, 1.39, 34.32], [-4.15, -1.78, 34.32], [-1.4, -0.19, 34.32], [-1.4, 2.98, 34.32], [-4.15, 1.41, 32.4], [-4.15, -1.78, 32.39], [-1.42, -0.21, 32.41], [-1.4, 2.98, 32.41], [-3.21, 2.99, 31.9], [-3.24, -0.18, 31.91], [-0.5, 1.38, 31.92], [-0.48, 4.56, 31.9], [-3.19, 3.02, 29.94], [-3.27, -0.17, 29.96], [-0.52, 1.33, 30.01], [-0.47, 4.55, 29.96], [-4.14, 1.44, 29.49], [-4.19, -1.77, 29.57], [-1.44, -0.24, 29.51], [-1.35, 2.95, 29.41], [-0.91, 2.63, 27.6]], "relaxed_positions_A": [[-1.83, 1.06, 6.55], [-3.66, 0.0, 8.01], [-3.66, 2.12, 9.47], [-1.83, 1.06, 12.47], [-3.66, 0.0, 13.94], [-3.66, 2.12, 15.4], [-1.83, 1.06, 18.4], [-3.66, 0.0, 19.86], [-3.66, 2.12, 21.33], [-2.04, 1.24, 24.31], [-3.65, 0.01, 25.73], [-3.95, 1.95, 27.3], [-3.66, -2.11, 6.55], [-5.49, -3.17, 8.01], [-0.0, 2.12, 9.47], [-3.66, -2.12, 12.47], [0.0, 0.0, 13.94], [0.0, 2.12, 15.4], [-3.66, -2.12, 18.4], [0.0, 0.0, 19.86], [0.0, 2.12, 21.33], [-3.43, 4.31, 24.32], [-0.05, 6.27, 25.41], [-5.02, -1.37, 27.41], [-5.49, 1.06, 6.55], [-1.83, 3.18, 8.01], [-1.83, -1.05, 9.47], [0.0, 4.23, 12.47], [-1.83, 3.17, 13.94], [-1.83, 5.29, 15.4], [0.0, 4.23, 18.4], [-1.83, 3.17, 19.86], [-1.83, 5.29, 21.33], [-0.1, 3.86, 24.33], [-1.92, 3.17, 25.93], [-1.84, -0.87, 27.33], [-3.2, -0.17, 49.58], [-0.49, 1.39, 49.58], [-0.49, 4.61, 49.58], [-4.28, 1.18, 49.09], [-4.27, -1.52, 49.08], [-1.39, -0.17, 49.17], [-1.12, 3.0, 49.08], [-4.12, 1.44, 47.24], [-4.12, -1.78, 47.24], [-1.39, -0.17, 47.2], [-1.42, 3.0, 47.24], [-3.22, 3.0, 46.67], [-3.19, -0.17, 46.7], [-0.49, 1.39, 46.7], [-0.49, 4.62, 46.7], [-3.22, 3.01, 44.8], [-3.22, -0.17, 44.8], [-0.47, 1.42, 44.8], [-0.47, 4.59, 44.8], [-4.14, 1.42, 44.25], [-4.14, -1.75, 44.25], [-1.39, -0.17, 44.25], [-1.39, 3.01, 44.25], [-4.14, 1.42, 42.35], [-4.14, -1.76, 42.35], [-1.39, -0.17, 42.35], [-1.39, 3.0, 42.35], [-3.22, 3.0, 41.8], [-3.22, -0.17, 41.8], [-0.47, 1.42, 41.8], [-0.47, 4.59, 41.8], [-3.22, 3.01, 39.89], [-3.22, -0.17, 39.89], [-0.47, 1.42, 39.89], [-0.47, 4.59, 39.89], [-4.14, 1.42, 39.35], [-4.14, -1.75, 39.35], [-1.39, -0.17, 39.35], [-1.39, 3.01, 39.35], [-4.14, 1.42, 37.44], [-4.14, -1.76, 37.44], [-1.39, -0.17, 37.44], [-1.39, 3.0, 37.44], [-3.22, 3.0, 36.9], [-3.22, -0.17, 36.9], [-0.47, 1.42, 36.9], [-0.47, 4.59, 36.9], [-3.22, 3.01, 34.99], [-3.22, -0.17, 34.99], [-0.47, 1.42, 34.99], [-0.47, 4.59, 34.99], [-4.14, 1.42, 34.45], [-4.14, -1.75, 34.45], [-1.39, -0.17, 34.45], [-1.39, 3.01, 34.45], [-4.13, 1.44, 32.53], [-4.14, -1.75, 32.53], [-1.4, -0.19, 32.54], [-1.38, 3.0, 32.54], [-3.2, 3.02, 31.99], [-3.23, -0.16, 32.01], [-0.49, 1.4, 32.01], [-0.47, 4.58, 31.99], [-3.19, 3.06, 30.06], [-3.25, -0.14, 30.1], [-0.5, 1.36, 30.13], [-0.45, 4.57, 30.08], [-4.12, 1.46, 29.55], [-4.17, -1.73, 29.6], [-1.42, -0.22, 29.56], [-1.35, 2.97, 29.47], [-0.96, 2.6, 27.67]], "largest_force_eV_per_A": 0.033}, "notes_on_the_results": {"warnings": ["The slab of AlN carries a field, by which its levels are put 0.64 eV lower at the interface than in its middle. The values are less sure for that.", "Alone, the slab of AlN has states deep in its gap, as a face that isn't fully reconstructed does. Its bare levels, the dipole and the work may therefore be far from a real surface's, and so may the line-up where the crystals hardly bond.", "The joined cell has next to no gap in r²SCAN, so the offsets depend on how the states there are filled.", "Alone, the slab of AlN has rearranged, moving an atom of N by 2.0 Å. Its bare levels are that slab's, and the work is measured against it."]}, "run_times": ["structure search with the learned potential PET-MAD and D3 (108 atoms): 355 s on 16 vCPUs (AMD EPYC).", "r²SCAN+rVV10 potentials and edges of a bulk crystal in our DFT code, 2 runs (3 to 4 atoms): 4 s each on 16 vCPUs (AMD EPYC).", "HSE06 band edges of a bulk crystal in our DFT code, 2 runs (3 to 4 atoms): 7 to 8 s each on 16 vCPUs (Intel Xeon).", "r²SCAN+rVV10 relaxation of a slab in our DFT code, 5 runs (36 to 108 atoms): 23 to 908 s each on 16 vCPUs (AMD EPYC, Intel Xeon).", "r²SCAN+rVV10 single point of a slab in our DFT code, 5 runs (36 to 108 atoms): 14 to 148 s each on 16 vCPUs (AMD EPYC, Intel Xeon)."]}